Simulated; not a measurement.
{"material": "amorphous As₂₇Si₅S₅₅.₈Te₁₂.₂", "family": "chalcogenide glasses", "design": {"Ge": 0, "As": 27, "Sb": 0, "Si": 5, "Ga": 0, "chalcogens": {"S": 82, "Te": 18}}, "nominal_atomic_percent": {"As": 27, "Si": 5, "S": 55.76, "Te": 12.24}, "method": "One small cell of this glass, which a learned potential quenched from the melt. r²SCAN-D3 in the DFT code relaxed the atoms without spin, in a cell whose volume the potential had set, and HSE06 was run on the result. A gap lies between a cell's highest filled and lowest empty levels at Γ. The gap without tail states leaves about four orbitals per hundred atoms out of each band. The formation energy is from the elements' crystals, with no correction. The quench is many orders of magnitude faster than any real melt's, and the glass has no hydrogen or pores, so a deposited film may be denser or lighter. This composition may crystallise or unmix when it is really melted. In tests r²SCAN-D3 lowered the potential's resting cells by 20 to 75 meV/atom, so the potential's structures are approximate.", "check_against_measurements": "None of these values has been checked against measurements.", "atoms_in_the_cell": {"As": 22, "S": 45, "Si": 4, "Te": 10}, "shows_crystalline_order": false, "formation_energy_ev_per_atom": -0.123, "r2scan_gap_ev": 1.286, "r2scan_gap_without_tail_states_ev": 1.928, "hse06_gap_ev": 1.835, "hse06_gap_without_tail_states_ev": 2.499, "relaxation": {"converged": true, "steps": 20, "energy_change_ev": -1.603, "largest_force_left_ev_per_angstrom": 0.058}, "structure_from_the_learned_potential": {"cubic_cell_side_angstrom": 13.244, "positions_angstrom": {"As": [[6.85, 10.855, 3.835], [12.718, 6.87, 2.093], [3.032, 4.071, 2.833], [5.177, 3.847, 5.549], [9.61, 8.432, 3.757], [7.61, 8.918, 8.255], [3.468, 10.022, 11.673], [2.93, 10.457, 2.819], [10.904, 8.479, 0.033], [4.377, 6.85, 8.661], [6.3, 13.158, 12.35], [0.244, 12.78, 10.123], [0.612, 2.073, 3.061], [11.485, 8.31, 6.786], [1.214, 6.539, 6.972], [4.449, 10.138, 8.101], [7.023, 4.286, 11.53], [9.289, 13.137, 10.399], [2.414, 12.646, 0.711], [4.301, 12.668, 5.511], [6.147, 2.917, 0.275], [2.755, 7.309, 0.698]], "S": [[12.534, 1.401, 11.099], [7.707, 9.154, 0.919], [7.08, 0.303, 10.234], [9.03, 8.36, 9.922], [2.292, 0.554, 10.105], [1.22, 3.926, 4.214], [7.935, 10.997, 1.79], [1.785, 3.861, 11.445], [7.706, 1.236, 0.327], [5.726, 8.544, 1.203], [0.967, 5.895, 0.703], [2.615, 7.911, 11.783], [7.432, 6.316, 12.442], [9.48, 11.659, 8.661], [3.416, 7.062, 6.602], [4.983, 12.3, 7.659], [6.06, 9.793, 9.67], [9.366, 11.398, 11.878], [10.857, 6.372, 0.89], [11.062, 9.65, 5.021], [4.04, 4.619, 8.99], [0.475, 8.672, 6.713], [0.829, 3.241, 8.386], [4.19, 5.556, 0.219], [4.332, 11.821, 1.632], [7.332, 3.182, 5.388], [1.33, 12.049, 2.625], [4.46, 2.605, 3.814], [2.706, 10.374, 9.558], [7.625, 8.922, 4.737], [11.442, 6.302, 5.696], [2.163, 2.455, 1.459], [12.072, 9.78, 10.318], [12.719, 13.184, 8.011], [12.738, 8.983, 1.291], [9.565, 6.437, 4.882], [6.912, 5.483, 2.508], [11.978, 7.972, 11.319], [2.357, 0.516, 5.987], [4.746, 1.576, 12.348], [8.176, 12.123, 5.199], [1.132, 6.593, 9.262], [10.995, 12.676, 3.0], [1.636, 10.923, 12.671], [3.493, 10.568, 5.067]], "Si": [[9.957, 10.244, 10.176], [6.033, 6.443, 0.801], [1.041, 2.244, 10.266], [1.969, 4.659, 9.479]], "Te": [[7.681, 2.242, 7.611], [9.088, 0.637, 3.844], [11.411, 0.419, 0.816], [0.982, 11.891, 6.648], [9.503, 3.416, 11.68], [6.83, 6.43, 7.853], [11.843, 3.03, 1.603], [5.337, 6.212, 4.249], [10.385, 2.777, 7.745], [10.394, 4.877, 9.52]]}}, "structure_relaxed_by_dft": {"cubic_cell_side_angstrom": 13.244, "positions_angstrom": {"As": [[7.046, 11.275, 3.998], [12.849, 6.544, 2.349], [3.149, 4.05, 2.811], [5.423, 3.926, 5.284], [9.394, 8.728, 4.404], [7.5, 9.144, 8.399], [3.234, 10.06, 11.591], [2.975, 10.592, 2.554], [11.231, 8.906, 0.89], [4.322, 6.87, 8.621], [6.208, 13.161, 12.128], [0.415, 12.504, 9.843], [0.634, 2.192, 3.239], [11.585, 7.693, 7.082], [1.368, 6.308, 6.716], [4.294, 10.198, 8.02], [7.093, 4.021, 11.436], [9.323, 0.107, 10.498], [2.214, 12.793, 0.582], [4.403, 12.727, 5.293], [5.989, 2.832, 0.187], [2.612, 7.318, 0.564]], "S": [[12.533, 1.158, 10.588], [7.817, 8.999, 1.399], [7.13, 0.58, 10.135], [8.844, 8.548, 10.116], [2.394, 0.39, 9.987], [1.463, 3.979, 4.377], [7.887, 10.947, 1.798], [1.643, 3.708, 11.285], [7.413, 1.065, 0.45], [5.774, 8.587, 0.859], [0.936, 5.817, 0.604], [2.415, 7.941, 11.642], [7.24, 6.217, 12.101], [9.734, 11.785, 8.84], [3.531, 6.947, 6.422], [5.098, 12.233, 7.408], [5.78, 9.864, 9.707], [9.153, 11.597, 12.055], [10.825, 6.711, 1.296], [10.395, 9.437, 6.395], [4.149, 4.668, 9.099], [0.378, 8.284, 6.225], [1.154, 3.053, 8.119], [4.106, 5.606, 0.142], [4.244, 12.105, 1.422], [7.597, 3.31, 5.181], [1.245, 12.09, 2.516], [4.693, 2.579, 3.634], [2.475, 10.272, 9.432], [7.222, 9.228, 4.861], [11.101, 6.224, 5.325], [2.125, 2.415, 1.549], [11.915, 9.844, 10.773], [12.913, 12.889, 7.709], [13.153, 8.786, 2.166], [9.119, 6.573, 5.051], [6.991, 5.578, 2.227], [11.653, 8.192, 12.005], [2.399, 0.411, 5.617], [4.61, 1.552, 12.143], [8.775, 12.2, 5.137], [1.162, 6.466, 9.001], [11.311, 12.731, 2.823], [1.464, 10.877, 12.72], [3.773, 10.582, 4.672]], "Si": [[9.858, 10.397, 10.432], [6.012, 6.46, 0.557], [1.113, 2.08, 10.025], [2.026, 4.556, 9.364]], "Te": [[7.502, 2.323, 7.433], [9.449, 0.786, 3.773], [11.734, 0.737, 0.821], [1.149, 11.683, 6.281], [9.561, 3.372, 11.998], [6.818, 6.582, 7.984], [11.729, 3.239, 2.024], [5.461, 6.261, 4.018], [10.139, 2.366, 8.025], [10.518, 4.53, 9.726]]}}, "run_times": ["a learned potential's quench at 0.5 K/ps in LAMMPS, 4 melts to a run, 4 runs (400 atoms): 5,717 to 7,730 s each on 4 vCPUs (AMD EPYC).", "a learned potential's quench of 6 small cells in LAMMPS (81 atoms): 196 s on 4 vCPUs (AMD EPYC).", "r²SCAN-D3 relaxation, 6 runs (81 to 82 atoms): 97 to 354 s each on 16 vCPUs (AMD EPYC, Intel Xeon).", "r²SCAN-D3 single point, 6 runs (81 to 82 atoms): 7 to 33 s each on 16 vCPUs (AMD EPYC, Intel Xeon).", "HSE06 single point, 6 runs (81 to 82 atoms): 17 to 58 s each on 16 vCPUs (AMD EPYC, Intel Xeon)."]}